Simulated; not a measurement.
{"formula": "Fr3Hg2Cl2F5", "space_group": "I4/mmm", "property": "relaxed structure and formation energy", "method": {"name": "r²SCAN+rVV10", "program": "dft", "known_error": "On compounds with a large volume per atom in our tests, it missed measured formation enthalpies by 0.06 eV per atom and volumes by 1.7% on average."}, "notes": ["A learned potential took the relaxation's first steps, and DFT finished it. No distortion of lower symmetry was looked for, except any that an order of spins or orbitals brings, so the crystal may be unstable against one.", "The values with spin–orbit coupling rest on a further run, with no atom moved. All the others leave it out.", "The hull is built from a list of measured and predicted phases of these elements, in the same method. Most of those were relaxed by a learned potential and then loosely by DFT, which in a few left the potential's cell as it was.", "A label such as Fr1 counts that element's sites, in the structure's order.", "Our list of phases has no other structure of this formula, so none was compared.", "Nearly all the compounds of Fr from which the hull is built are copies of like elements' compounds, so a missing competing phase is likelier than usual.", "Francium has no stable isotope, so this crystal is radioactive.", "The gap of a halide in r²SCAN+rVV10 is typically 25 to 35% too narrow, by our tests."], "structure": {"cell": {"a": 4.809, "c": 24.85}, "sites": [["Fr", "2a", 0, 0, 0], ["Fr", "4e", 0, 0, 0.1654], ["Hg", "4e", 0, 0, 0.4105], ["Cl", "4e", 0, 0, 0.3093], ["F", "2b", 0, 0, 0.5], ["F", "8g", 0, 0.5, 0.085]], "relaxed_in": "r²SCAN+rVV10", "before_relaxation": {"source": "a guess, made by putting other elements into another crystal's structure, with its cell estimated from like compounds, by learned potentials and a fit to DFT's volumes", "space_group": "I4/mmm", "cell": {"a": 4.862, "c": 25.437}, "sites": [["Fr", "2a", 0, 0, 0], ["Fr", "4e", 0, 0, 0.1646], ["Hg", "4e", 0, 0, 0.41], ["Cl", "4e", 0, 0, 0.3083], ["F", "2b", 0, 0, 0.5], ["F", "8g", 0, 0.5, 0.0859]]}}, "values": {"formation_energy_eV_per_atom": -2.13, "energy_above_hull_meV_per_atom": 10, "band_gap_eV": 1.87, "gap_is_direct": false, "least_direct_gap_eV": 2.83, "density_g_per_cm3": 7.14, "volume_Å3_per_atom": 23.95, "magnetic_order": "none", "formation_energy_with_spin_orbit_eV_per_atom": -2.121, "band_gap_with_spin_orbit_eV": 1.78, "least_direct_gap_with_spin_orbit_eV": 2.59, "dimensions_of_bonding": 3, "is_polar": false, "nearest_neighbours_Å": {"Hg–F": 2.22, "Hg–Cl": 2.51, "Fr–F": 3.13}, "neighbours": {"Fr1": "12 F (8 at 3.20 and 4 at 3.40 Å) [FrF₁₂ cuboctahedron]", "Fr2": "4 F at 3.13 Å and 5 Cl (4 at 3.46 and 1 at 3.58 Å)", "Hg": "5 F (1 at 2.22 and 4 at 2.41 Å) and 1 Cl at 2.51 Å [HgF₅Cl octahedron, uneven bonds]", "Cl": "1 Hg at 2.51 Å and 5 Fr (4 at 3.46 and 1 at 3.58 Å)", "F1": "2 Hg at 2.22 Å (180° apart) and 4 Fr at 3.40 Å", "F2": "2 Hg at 2.41 Å (175° apart) and 4 Fr (2 at 3.13 and 2 at 3.20 Å)"}, "shortest_distances_of_other_pairs_Å": {"Fr–Hg": 3.89}, "lowest_mixture_of_other_formulas": [{"formula": "Fr2HgCl2F2", "space_group": "I4/mmm", "share_of_atoms": 0.583, "formation_energy_eV_per_atom": -2.081, "structure_is_by_analogy": true}, {"formula": "FrHgF3", "space_group": "Pm-3m", "share_of_atoms": 0.417, "formation_energy_eV_per_atom": -2.222, "structure_is_by_analogy": true}], "energy_above_that_mixture_meV_per_atom": 10}, "notes_on_the_results": {"notes": ["Through its 1 Cl and 5 F, Hg shares corners with 5 Hg (Hg–F–Hg 175 to 180°). That count leaves out Fr.", "The formation energy is relative to bcc Fr (a calculated form, as the solid has never been made), solid Hg, Cl₂ molecules and F₂ molecules.", "The relaxed crystal is itself among the listed phases, one built by analogy with a form of Cs₃Hg₂Cl₂F₅.", "No moments survive from a start with parallel spins.", "The band gap is indirect, from the zone-boundary point k = (0.5, 0.5, 0) to Γ. The least direct gap lies at Γ. Here k is in the reciprocal axes of the conventional cell."]}, "run_times": {"relaxation_and_ground_state": ["The learned potential PET-MAD, first guess at the structure, which DFT may not use (12 atoms): 17 s on 4 vCPUs (AMD EPYC).", "r²SCAN+rVV10 single point, 3 runs (12 atoms): from 30 s (25 k-points) to 1.7 min (128 k-points) on 4 vCPUs (Intel Xeon), summing to 3.6 min.", "r²SCAN+rVV10 relaxation (12 atoms, 49 k-points, 6 steps): 2.4 min on 4 vCPUs (Intel Xeon).", "r²SCAN+rVV10 single point with band energies (12 atoms, 49 k-points, bands at 49 k-points): 25 s on 16 vCPUs (Intel Xeon).", "r²SCAN+rVV10 single point with band energies (12 atoms, 49 k-points, bands at 15 k-points): 85 s on 4 vCPUs (Intel Xeon).", "r²SCAN+rVV10+SOC single point with band energies (12 atoms, 25 k-points, bands at 9 k-points): 42 s on 16 vCPUs (Intel Xeon).", "Together these used 49 vCPU-minutes."]}}